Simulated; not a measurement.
{"reaction": "WF6 + Si(NH2)3 → WF5 + SiF(NH2)3", "site": "Si(NH2)3 stands for a K centre, which is a threefold Si with an unpaired electron. The surface is silicon nitride.", "what": "Abstraction. It breaks W–F, and makes Si–F.", "about": "In area-selective deposition, unwanted growth often starts at a few sites or flaws of the surface that should stay bare. This is one first reaction at such a site, of a precursor, a fragment of one, an inhibitor, a co-reactant or a by-product. The second reactant is a small molecule that stands for one site of a surface, and its other groups only cap the bonds that would go on into the solid. It's free in the gas, so it lacks the solid's stiffness, crowding and neighbouring sites, and a cap that bends round and binds can set a value or a trend. Each molecule is taken as a monomer, though some dimerise, as many of Al's do. The entropies and rates are those of two free molecules, so they don't give a chance of sticking to a surface. The reaction was listed by rule, so the same pair may react faster in another way, and its molecules may never have been made. A complex may be held by a cap, and needn't be the lowest. Formulas show which atoms were joined at the start, and no multiple bonds.", "method": {"program": "PySCF 2.15.1, in Gaussian basis sets with density fitting. Elements beyond Kr have scalar-relativistic core potentials, and lighter ones no relativity.", "search": "The learned potential OrbMol-v2 searched each molecule's shapes, conformers and spins. It sought the path from random guesses with the bonds half made, and by drawing the free molecules together, and followed each saddle down on both sides. Isomers of one complex are taken to interconvert freely.", "structures": "The lowest few forms of each molecule and the lowest path's saddles were relaxed in ωB97X-D3(BJ), in def2-TZVP with def2-SVP on C and H. So were that path's intermediates, and the reactants' complex and the deepest one where the potential binds them by over 34 kJ/mol, in one whole spin. That functional also gave the harmonic vibrations (by finite differences), the dipoles, the Mayer bond orders and the Hirshfeld charges, whose free atoms are spherical, spin-restricted Hartree–Fock ones.", "energies": "Single points on those structures in def2-TZVPD, with no counterpoise correction. ωB97M-V is the main method, and each molecule has the spin that is lowest in it. Open shells are unrestricted, and so is a singlet saddle, pair's complex or molecule with a partly filled d shell, where ωB97X-D3(BJ) finds that lower. Those states were tested for stability only in that functional, from which the others start. The d⁰ molecules of Cr, Ru and Os were tested too, unless a doubt says otherwise, but are taken as open shells only where all four functionals prefer that by 8 kJ/mol or more, since exact exchange favours it. Other singlet molecules are restricted and untested. r²SCAN has no exact exchange, and usually puts barriers too low. Spin–orbit coupling is left out, but for the levels of free O, OH and halogen atoms, which are from separate first-order PBE0 runs in our DFT code.", "CCSD(T)": "On restricted Hartree–Fock orbitals with a frozen core, in def2-TZVPP, plus MP2's change on going to def2-QZVPP. It isn't extrapolated to a complete basis. Transition metals' outer s and p shells, and the d shells of Ga to Br and In to I, are correlated in these valence bases with no counterpoise correction, which overbinds their saddles and complexes (by up to 26 kJ/mol, or 39%, in a few tests in MP2).", "thermal_terms": "Ideal gases at 1 bar, of rigid rotors with unscaled harmonic vibrations, each in one conformer. The entropy of modes under about 100 cm⁻¹ is damped by Grimme's formula. All the methods share these terms.", "rates": "Transition-state theory from the free reactants over each saddle, with Eckart's tunnelling. That is in series with their meeting, as hard spheres 5 Å across, and with the products' parting, by detailed balance with such a meeting (or for a single product, with its falling apart at kT/h). They're forward rates, in the limit of high pressure, with any complex in a steady state. An error of 10 kJ/mol changes one eightfold at 300 °C. The shared entropies' error can be tenfold too, and isn't in the spread."}, "known_errors": ["Against measurements on small molecules, ωB97M-V missed three of our five marks. Its reaction enthalpies are off by 7 kJ/mol on average (8%) in 27 cases with no transition metal, which passed, and by 20 (24%) in 14 with one, which missed. Its 16 rates of abstraction are off threefold on average, which passed. Its 12 other rates are off twentyfold, and their changes between like cases by 106%, which missed. The worst are its only two of transition metals: Ti(NMe2)4 with NH3 is ten million times too slow, for no known reason, and Fe(CO)4 with H2, which changes spin, 20,000 times too fast. Its 20 activation energies are off by 7 kJ/mol (42%), which missed. In that order CCSD(T), which lacks that Ti case, is off by 6%, 16%, elevenfold, eightfold and 21%. Four more cases have no calculated rate. Nearly all the rates are of silanes and germanes, and none is of Mo, W, Ru, Rh or Ir, nor of an exchange between centres, a silylation, an addition to an oxo or a transfer of O.", "In 47 random cases with a rate, most of them small, a separate search from other random starts gave one over ten times higher in 1 (2%), by 300,000 times, and over ten times lower in 2.", "DFT refines only the potential's lowest saddle for a stage, unless that fails. ", "No site's model was checked against a measurement on a surface. So a small difference between two sites may be chance."], "molecules": {"WF6": {"spin": "singlet", "reacting_bonds": ["W–F 1.84 Å, order 1.09"], "charges_e": ["W +0.99"], "dipole_D": 0.0, "symmetry_number": 24}, "Si(NH2)3": {"spin": "doublet", "dipole_D": 0.23, "symmetry_number": 3}, "WF5": {"spin": "doublet", "charges_e": ["W +0.94"], "dipole_D": 0.72, "symmetry_number": 2}, "SiF(NH2)3": {"spin": "singlet", "reacting_bonds": ["Si–F 1.61 Å, order 1.09"], "charges_e": ["Si +0.50"], "dipole_D": 2.21, "symmetry_number": 1}}, "reaction_enthalpy_at_298_K_kJ_mol": {"ωB97M-V": -202.8, "PW6B95-D3(BJ)": -183.7, "PBE0-D3(BJ)": -171.6, "r²SCAN-D4": -134.8, "CCSD(T)": -194.9, "range": "68.0 kJ/mol, 38% of their mean size", "signs": "agree"}, "of_which_zero_point_kJ_mol": 1.7, "reaction_entropy_at_298_K_J_mol_K": 32.6, "ωB97M-V_reaction_free_energy_at_1_bar_kJ_mol": {"100 °C": -214.7, "200 °C": -217.5, "300 °C": -220.3, "400 °C": -222.9}, "paths": [{"whole_spin": "doublet", "tries": 88, "path": "The lowest found. A lower one may exist.", "stages": [{"no_barrier": "On the potential the free reactants can fall together into the products' complex with no barrier. ωB97X-D3(BJ) single points at 15 places on that approach, from +3 to -302 kJ/mol over those molecules in their lowest spins, show none over 4 kJ/mol, though one between two of them wouldn't show, and that functional and basis tend to bind more than ωB97M-V does."}], "lowest_complexes_found": [{"what": "the products' complex", "enthalpy_over_the_free_reactants_at_298_K_kJ_mol": {"ωB97M-V": -353.4, "PW6B95-D3(BJ)": -329.5, "PBE0-D3(BJ)": -318.3, "r²SCAN-D4": -283.0, "range": "70.4 kJ/mol, 22% of their mean size", "signs": "agree"}, "entropy_at_298_K_J_mol_K": -154.8, "parting": ["W–F 3.78 Å, order 0.00"], "forming": ["Si–F 1.59 Å, order 1.16"], "other_bonds_between_the_two": ["W–N 2.23 Å, order 0.52"], "charge_on_the_first_reactants_atoms_e": -0.48, "spin_on_them": 0.97}, {"what": "the reactants' complex", "enthalpy_over_the_free_reactants_at_298_K_kJ_mol": {"ωB97M-V": -8.8, "PW6B95-D3(BJ)": -15.3, "PBE0-D3(BJ)": -11.7, "r²SCAN-D4": -19.8, "range": "11.0 kJ/mol, 79% of their mean size", "signs": "agree"}, "entropy_at_298_K_J_mol_K": -127.6, "parting": ["W–F 1.83 Å, order 1.10"], "forming": ["Si–F 3.40 Å, order 0.00"], "charge_on_the_first_reactants_atoms_e": 0.02, "spin_on_them": 0.01}]}], "rates": {"no_saddle": "The methods enter only by the reaction's free energy, so their agreement says nothing of the rate's error.", "°C": [100, 200, 300, 400], "log10_rate_constant_cm3_per_molecule_and_s": {"hard spheres": [-9.5, -9.5, -9.5, -9.4]}, "ωB97M-V_log10_chance_per_collision": [0.0, 0.0, 0.0, 0.0], "ωB97M-V_limited_at_300_°C_by": "the reactants' meeting, so this is only a ceiling, and the need to line up can make the real rate far lower"}, "doubts": ["An open 5d shell has strong spin–orbit coupling, which is left out, and can move these energies by tens of kJ/mol.", "Some of these results are doubtful; see the notes after them."], "notes_on_the_results": {"doubts": ["The pair has a bound form at -353 kJ/mol in ωB97M-V, far under both the free reactants and the products. Unless only a cap holds that, the molecule may stay on the site instead, or react in another way.", "At 100 °C and 1 bar a complex's free energy in ωB97M-V is 80 kJ/mol under both the free reactants' and the products'. So once collisions have cooled it the pair can be held there, and the products may come far more slowly than this rate, which counts only free reactants."]}, "run_times": ["search over shapes, conformers and spins, with the learned potential OrbMol-v2, 4 runs (6 to 11 atoms): 15 to 51 s each on 4 vCPUs (AMD EPYC, Intel Xeon).", "ωB97X-D3(BJ) relaxations and vibrations, and single points in four functionals, in PySCF, 3 runs (7 to 11 atoms): 194 to 278 s each on 8 vCPUs (AMD EPYC, Intel Xeon).", "ωB97X-D3(BJ) relaxations and vibrations, and single points in four functionals, in PySCF (6 atoms): 508 s on 16 vCPUs (AMD EPYC).", "search for a reaction's path, with the learned potential OrbMol-v2 (17 atoms): 222 s on 16 vCPUs (Intel Xeon).", "ωB97X-D3(BJ) single points along a path, in PySCF (17 atoms): 3,437 s on 16 vCPUs (Intel Xeon).", "ωB97X-D3(BJ) relaxation of a complex, its vibrations, and single points in four functionals, in PySCF, 2 runs (17 atoms): 2,474 to 2,982 s each on 16 vCPUs (AMD EPYC).", "CCSD(T) in a triple-zeta basis, and MP2 in that and a quadruple-zeta one, in PySCF, 2 runs (6 to 7 atoms): 630 to 1,943 s each on 16 vCPUs (AMD EPYC, Intel Xeon).", "CCSD(T) in a triple-zeta basis, and MP2 in that and a quadruple-zeta one, in PySCF, 2 runs (10 to 11 atoms): 344 to 573 s each on 8 vCPUs (AMD EPYC, Intel Xeon)."]}